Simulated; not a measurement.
{"material": "F-43m BeSe(110) on P-4m2 AlInAs₂(100) [zincblende (110)]", "family": "junctions of semiconductors and insulators", "design": {"substrate": "AlInAs2", "film": "BeSe", "fit": 1}, "method": "One abrupt interface between two stoichiometric slabs in vacuum, at 0 K, with the film strained to the substrate. Indices are on the axes of each space group's standard setting. Each crystal was relaxed beforehand in r²SCAN+rVV10 in VASP. The learned potential PET-MAD ranked its faces and endings, and with D3 chose the arrangement, and but for magnetic metals and some other magnets set the film's thinning and inner displacements and each slab's far face, which DFT holds as they are. r²SCAN+rVV10 in our DFT code (PAW, 480 eV, dipole correction) relaxed up to 6 Å on each side of the interface, and the same atoms of each slab alone, for up to three pairs of endings. The values are those of the pair with the highest work of separation less the cost of its two cuts, which is the potential's less what the bare slabs gain in DFT. Band edges are those of the unstrained bulk crystals in HSE06, plus any spin–orbit shift from r²SCAN in VASP, lined up by the atoms' potentials in each slab's middle, and followed to the interface along any field there.", "check_against_measurements": {"summary": "The valence offsets were compared with published measurements on 103 pairs, whatever face was measured, and the conduction offsets on 40, many of them derived from measured gaps. They were 0.91 and 0.93 eV off (root mean square). Half of the valence offsets were within 0.38 eV, but 19 missed by over 1 eV, and the worst by 3.9 eV. Sorted afterwards, those with a face that is said to be made neutral by a partly filled plane, or with a warning of a field, did no better than predicting no change, and those with a gap of over 6 eV were about 1.2 eV off. The work and the dipole are unchecked. About a fifth of the library was added after this comparison: most of its magnets, ordered alloys and semimetals, every crystal of over 24 atoms, and those with Pr, Nd or a noble gas.", "properties": {"valence offset": {"bar": "missed, with a mean error in a change of 0.92 eV, against a bar of 0.35 and 1.76 for predicting no change", "least_change_taken_as_resolved": "0.95 eV"}, "conduction offset": {"bar": "missed, with a mean error in a change of 0.70 eV, against a bar of 0.35 and 1.42 for predicting no change", "least_change_taken_as_resolved": "0.95 eV"}}}, "known_limit": "Our DFT code often warns that a k-mesh, which is shifted off Γ, lacks the crystal's symmetry. For 107 bulk crystals with that warning, the HSE06 gaps were within 0.1 eV of VASP's. Its effect on the slabs is untested.", "warnings": ["Under this face, AlInAs₂'s ordered cell has planes with unlike shares of In and Al, where a random alloy's are alike. So its bare levels and the values belong to this ordering and ending, and needn't be the alloy's.", "AlInAs₂ is a small ordered cell, which stands for a crystal whose mixed atoms are usually disordered. Its gap and band edges may differ from a random one's by a few tenths of an eV.", "Nothing tests how far the two crystals would react in time, or whether this interface could be grown. Other faces, endings or oxygen contents can give very different values."], "substrate": {"formula": "AlInAs2", "space_group": "P-4m2", "lattice_lengths_A": [4.14, 4.14, 5.898], "face": "(100)", "cells_in_the_ending": 1, "outer_planes_before_relaxing": "AlAs, InAs at 2.1 Å", "on_the_relaxed_bare_face": "each element's outermost atom lies at a depth of 0.0 Å for As, 0.8 Å for Al and 2.2 Å for In", "hse06_gap_eV": 1.4, "r2scan_rvv10_gap_without_spin_orbit_coupling_eV": 1.22, "spin_orbit_coupling_included": true, "bare_ionisation_energy_eV": 5.44, "bare_electron_affinity_eV": 4.05}, "film": {"formula": "BeSe", "space_group": "F-43m", "lattice_lengths_A": [5.156, 5.156, 5.156], "face": "(110)", "cells_in_the_ending": 1, "outer_planes_before_relaxing": "BeSe, BeSe at 1.8 Å", "on_the_relaxed_bare_face": "each element's outermost atom lies at a depth of 0.0 Å for Se and 0.6 Å for Be", "note": "The lattice lengths are the unstrained crystal's, and the bare levels the strained film's.", "hse06_gap_eV": 3.34, "r2scan_rvv10_gap_without_spin_orbit_coupling_eV": 3.06, "spin_orbit_coupling_included": true, "bare_ionisation_energy_eV": 6.33, "bare_electron_affinity_eV": 2.99}, "fit": "4 cells of BeSe(110) on 3 of AlInAs₂(100), with [1-10] along [011], in 73.3 Å² and 152 atoms; the film is strained by −0.9% and −1.7% in the plane and +0.8% along its normal", "values": {"valence_offset_eV": -1.09, "conduction_offset_eV": 0.84, "work_of_separation_J_per_m2": 0.25, "shortest_distance_across_A": 2.25, "interface_dipole_eV": -0.21, "alignment": "straddling (type I), with the lower conduction edge in AlInAs₂ and the higher valence edge in AlInAs₂"}, "standard_errors": {}, "definitions": {"valence_offset_eV": "The film's valence edge less the substrate's.", "conduction_offset_eV": "The film's conduction edge less the substrate's.", "work_of_separation_J_per_m2": "The energy to part the interface into two relaxed slabs, with the film still strained.", "shortest_distance_across_A": "The shortest distance between an atom of the substrate and one of the film.", "interface_dipole_eV": "How far joining raises the film's levels against the substrate's, from where a common vacuum level puts them."}, "search": ["the learned potential PET-MAD, with D3's dispersion, relaxed 32 placings of 2 pairs of endings, and has a work of separation of 0.30 J/m² for this one", "AlInAs₂ ends, before relaxing and in one cell of its face, in AlAs, InAs at 2.1 Å", "BeSe ends, before relaxing and in one cell of its face, in BeSe, BeSe at 1.8 Å", "AlInAs₂'s indices are on its ordered cell's axes, and its (100) is the (110) face of its parent zincblende"], "other_endings": ["in the same DFT with AlInAs₂ ending in InAs, AlAs at 2.1 Å, which ranks 0.06 J/m² behind: valence offset −0.96 eV, conduction offset +0.98 eV, dipole +0.04 eV and work of separation 0.20 J/m², with a bare ionisation energy of 5.33 eV for AlInAs₂ and Be–As nearest across (its joined cell's furthest atom, of Be, moved 0.73 Å)"], "bonding": "shortest distance across 2.25 Å (Be–As, the film's atom first); contacts within 1.17 times their covalent radii and 0.7 Å of both atoms' shortest: Be–As 2.7 per nm² at 2.25–2.26 Å, Be–Al 1.4 per nm² at 2.35 Å, Se–As 1.4 per nm² at 2.46 Å, Se–Al 2.7 per nm² at 2.52–2.69 Å", "structure": {"cell_A": [[4.14, 5.898, 0.0], [-8.28, 5.898, 0.0], [0.0, 0.0, 56.0]], "symbols": "In As Al As In As Al As In As Al As In As Al As In As Al As In As Al As In As Al As In As Al As In As Al As In As Al As In As Al As In As Al As In As Al As In As Al As In As Al As In As Al As In As Al As In As Al As Be Se Be Se Be Se Be Se Be Se Be Se Be Se Be Se Be Se Be Se Be Se Be Se Be Se Be Se Be Se Be Se Be Se Be Se Be Se Be Se Be Se Be Se Be Se Be Se Be Se Be Se Be Se Be Se Be Se Be Se Be Se Be Se Be Se Be Se Be Se Be Se Be Se Be Se Be Se Be Se", "substrate_atoms": 72, "positions_from_the_learned_potential_A": [[-4.14, 5.46, 7.85], [-2.07, 9.97, 7.19], [-2.07, 8.85, 9.37], [-4.14, 7.5, 9.44], [-4.14, 5.88, 11.53], [-2.07, 10.16, 11.49], [-2.07, 8.85, 13.58], [-4.14, 7.5, 13.58], [-4.14, 5.9, 15.65], [-2.07, 10.2, 15.65], [-2.07, 8.85, 17.72], [-4.14, 7.5, 17.72], [-4.14, 5.9, 19.79], [-2.07, 10.2, 19.79], [-2.07, 8.85, 21.86], [-4.14, 7.5, 21.86], [-4.14, 5.9, 23.93], [-2.07, 10.2, 23.93], [-2.07, 8.84, 26.0], [-4.16, 7.51, 25.98], [-4.25, 5.95, 28.08], [-1.97, 10.01, 28.18], [-1.9, 8.46, 30.23], [-4.36, 7.6, 30.11], [-4.14, 11.36, 7.85], [2.07, 4.08, 7.19], [-6.21, 8.85, 9.37], [0.0, 1.6, 9.44], [-4.14, 11.78, 11.53], [2.07, 4.27, 11.49], [2.07, 2.95, 13.58], [0.0, 1.6, 13.58], [0.0, 0.0, 15.65], [2.07, 4.3, 15.65], [2.07, 2.95, 17.72], [0.0, 1.6, 17.72], [0.0, 0.0, 19.79], [2.07, 4.3, 19.79], [2.07, 2.95, 21.86], [0.0, 1.6, 21.86], [0.0, 0.0, 23.93], [2.07, 4.3, 23.93], [-6.24, 8.79, 25.94], [-0.01, 1.54, 26.08], [-4.07, 11.52, 28.06], [1.99, 4.3, 27.93], [1.93, 3.01, 29.96], [-0.11, 1.65, 29.84], [-0.0, 5.46, 7.85], [-2.07, 4.08, 7.19], [-2.07, 2.95, 9.37], [0.0, 7.5, 9.44], [0.0, 5.88, 11.53], [-2.07, 4.27, 11.49], [-2.07, 2.95, 13.58], [0.0, 7.5, 13.58], [-0.0, 5.9, 15.65], [-2.07, 4.3, 15.65], [-2.07, 2.95, 17.72], [0.0, 7.5, 17.72], [-0.0, 5.9, 19.79], [-2.07, 4.3, 19.79], [-2.07, 2.95, 21.86], [0.0, 7.5, 21.86], [-0.0, 5.9, 23.93], [-2.07, 4.3, 23.93], [-2.05, 2.98, 26.0], [0.02, 7.55, 25.95], [0.03, 6.0, 28.04], [-2.09, 4.48, 27.94], [-2.05, 3.29, 30.07], [0.33, 7.43, 30.16], [-3.49, 3.32, 48.25], [-1.63, 4.22, 48.81], [-0.69, 3.54, 46.91], [-4.81, 4.27, 46.83], [-3.78, 3.54, 45.0], [-1.7, 4.27, 45.02], [-0.68, 3.54, 43.19], [-4.81, 4.27, 43.19], [-3.79, 3.54, 41.35], [-1.71, 4.27, 41.35], [-0.68, 3.54, 39.51], [-4.81, 4.27, 39.51], [-3.79, 3.54, 37.67], [-1.71, 4.27, 37.67], [-0.7, 3.53, 35.85], [-4.83, 4.27, 35.81], [-3.82, 3.54, 33.97], [-1.74, 4.27, 34.04], [-0.88, 3.56, 32.13], [-4.89, 4.31, 32.06], [-7.63, 6.27, 48.25], [-5.77, 7.17, 48.81], [-4.83, 6.49, 46.91], [-0.67, 1.32, 46.83], [0.36, 0.59, 45.0], [-5.84, 7.22, 45.02], [-4.82, 6.49, 43.19], [-0.67, 1.32, 43.19], [0.35, 0.59, 41.35], [-5.85, 7.22, 41.35], [-4.82, 6.49, 39.51], [-0.67, 1.32, 39.51], [0.35, 0.59, 37.67], [-5.85, 7.22, 37.67], [-4.84, 6.5, 35.82], [-0.63, 1.33, 35.83], [0.42, 0.6, 33.99], [-5.81, 7.23, 33.91], [-4.59, 6.58, 32.1], [-0.75, 1.29, 32.18], [-1.42, 6.27, 48.25], [0.44, 7.17, 48.81], [1.38, 6.49, 46.91], [-2.74, 7.22, 46.83], [-1.71, 6.48, 45.0], [0.37, 7.22, 45.02], [1.39, 6.49, 43.19], [-2.74, 7.22, 43.19], [-1.72, 6.49, 41.35], [0.36, 7.22, 41.35], [1.39, 6.49, 39.51], [-2.74, 7.22, 39.51], [-1.72, 6.49, 37.67], [0.36, 7.22, 37.67], [1.44, 6.49, 35.86], [-2.75, 7.23, 35.91], [-1.57, 6.45, 34.23], [0.46, 7.21, 34.01], [1.22, 6.48, 32.0], [-2.51, 7.18, 32.48], [-5.56, 9.22, 48.25], [-3.7, 10.12, 48.81], [-2.76, 9.44, 46.91], [1.4, 4.27, 46.83], [2.43, 3.54, 45.0], [-3.77, 10.17, 45.02], [-2.75, 9.44, 43.19], [1.4, 4.27, 43.19], [2.42, 3.54, 41.35], [-3.78, 10.17, 41.35], [-2.75, 9.44, 39.51], [1.4, 4.27, 39.51], [2.42, 3.54, 37.67], [-3.78, 10.17, 37.67], [-2.77, 9.44, 35.89], [1.38, 4.27, 35.82], [2.32, 3.53, 33.95], [-3.88, 10.21, 34.09], [-2.48, 9.28, 32.86], [1.3, 4.24, 32.05]], "relaxed_positions_A": [[-4.14, 5.46, 7.85], [-2.07, 9.97, 7.19], [-2.07, 8.85, 9.37], [-4.14, 7.5, 9.44], [-4.14, 5.88, 11.53], [-2.07, 10.16, 11.49], [-2.07, 8.85, 13.58], [-4.14, 7.5, 13.58], [-4.14, 5.9, 15.65], [-2.07, 10.2, 15.65], [-2.07, 8.85, 17.72], [-4.14, 7.5, 17.72], [-4.14, 5.9, 19.79], [-2.07, 10.2, 19.79], [-2.07, 8.85, 21.86], [-4.14, 7.5, 21.86], [-4.14, 5.9, 23.93], [-2.07, 10.2, 23.93], [-2.06, 8.83, 26.0], [-4.16, 7.5, 25.98], [-4.25, 5.94, 28.07], [-1.98, 10.0, 28.18], [-1.9, 8.44, 30.2], [-4.36, 7.6, 30.13], [-4.14, 11.36, 7.85], [2.07, 4.08, 7.19], [-6.21, 8.85, 9.37], [0.0, 1.6, 9.44], [-4.14, 11.78, 11.53], [2.07, 4.27, 11.49], [2.07, 2.95, 13.58], [0.0, 1.6, 13.58], [0.0, 0.0, 15.65], [2.07, 4.3, 15.65], [2.07, 2.95, 17.72], [0.0, 1.6, 17.72], [0.0, 0.0, 19.79], [2.07, 4.3, 19.79], [2.07, 2.95, 21.86], [0.0, 1.6, 21.86], [0.0, 0.0, 23.93], [2.07, 4.3, 23.93], [-6.24, 8.79, 25.94], [-0.01, 1.53, 26.09], [-4.08, 11.52, 28.07], [1.98, 4.31, 27.92], [1.92, 3.02, 29.96], [-0.12, 1.65, 29.84], [-0.0, 5.46, 7.85], [-2.07, 4.08, 7.19], [-2.07, 2.95, 9.37], [0.0, 7.5, 9.44], [0.0, 5.88, 11.53], [-2.07, 4.27, 11.49], [-2.07, 2.95, 13.58], [0.0, 7.5, 13.58], [0.0, 5.9, 15.65], [-2.07, 4.3, 15.65], [-2.07, 2.95, 17.72], [0.0, 7.5, 17.72], [0.0, 5.9, 19.79], [-2.07, 4.3, 19.79], [-2.07, 2.95, 21.86], [0.0, 7.5, 21.86], [0.0, 5.9, 23.93], [-2.07, 4.3, 23.93], [-2.06, 2.98, 26.0], [0.02, 7.54, 25.96], [0.03, 6.02, 28.05], [-2.08, 4.48, 27.94], [-2.05, 3.33, 30.1], [0.32, 7.44, 30.19], [-3.48, 3.32, 48.28], [-1.63, 4.22, 48.84], [-0.69, 3.54, 46.94], [-4.81, 4.27, 46.86], [-3.78, 3.53, 45.03], [-1.7, 4.27, 45.05], [-0.68, 3.54, 43.22], [-4.81, 4.27, 43.22], [-3.78, 3.54, 41.38], [-1.7, 4.27, 41.38], [-0.68, 3.54, 39.54], [-4.81, 4.27, 39.54], [-3.78, 3.54, 37.7], [-1.7, 4.27, 37.7], [-0.69, 3.53, 35.87], [-4.82, 4.27, 35.84], [-3.81, 3.54, 33.97], [-1.73, 4.26, 34.07], [-0.9, 3.59, 32.13], [-4.87, 4.33, 32.07], [-7.62, 6.27, 48.28], [-5.77, 7.17, 48.84], [-4.83, 6.49, 46.94], [-0.67, 1.32, 46.86], [0.36, 0.58, 45.03], [-5.84, 7.22, 45.05], [-4.82, 6.49, 43.22], [-0.67, 1.32, 43.22], [0.36, 0.59, 41.38], [-5.84, 7.22, 41.38], [-4.82, 6.49, 39.54], [-0.67, 1.32, 39.54], [0.36, 0.59, 37.7], [-5.84, 7.22, 37.7], [-4.84, 6.5, 35.83], [-0.63, 1.32, 35.85], [0.41, 0.6, 33.99], [-5.81, 7.24, 33.93], [-4.6, 6.58, 32.12], [-0.75, 1.3, 32.2], [-1.41, 6.27, 48.28], [0.44, 7.17, 48.84], [1.38, 6.49, 46.94], [-2.74, 7.22, 46.86], [-1.71, 6.48, 45.03], [0.37, 7.22, 45.05], [1.39, 6.49, 43.22], [-2.74, 7.22, 43.22], [-1.71, 6.49, 41.38], [0.37, 7.22, 41.38], [1.39, 6.49, 39.54], [-2.74, 7.22, 39.54], [-1.71, 6.49, 37.7], [0.37, 7.22, 37.7], [1.44, 6.49, 35.87], [-2.75, 7.22, 35.93], [-1.57, 6.44, 34.24], [0.46, 7.21, 34.03], [1.23, 6.48, 32.02], [-2.52, 7.17, 32.49], [-5.55, 9.22, 48.28], [-3.7, 10.12, 48.84], [-2.76, 9.44, 46.94], [1.4, 4.27, 46.86], [2.43, 3.53, 45.03], [-3.77, 10.17, 45.05], [-2.75, 9.44, 43.22], [1.4, 4.27, 43.22], [2.43, 3.54, 41.38], [-3.77, 10.17, 41.38], [-2.75, 9.44, 39.54], [1.4, 4.27, 39.54], [2.43, 3.54, 37.7], [-3.77, 10.17, 37.7], [-2.76, 9.44, 35.91], [1.39, 4.27, 35.85], [2.33, 3.53, 33.95], [-3.87, 10.21, 34.1], [-2.47, 9.28, 32.85], [1.3, 4.24, 32.07]], "largest_force_eV_per_A": 0.057}, "run_times": ["structure search with the learned potential PET-MAD and D3 (152 atoms): 236 s on 16 vCPUs (AMD EPYC).", "r²SCAN+rVV10 potentials and edges of a bulk crystal in our DFT code, 2 runs (2 to 4 atoms): 4 to 5 s each on 16 vCPUs (AMD EPYC, Intel Xeon).", "HSE06 band edges of a bulk crystal in our DFT code, 2 runs (2 to 4 atoms): 7 to 9 s each on 16 vCPUs (AMD EPYC).", "r²SCAN+rVV10 relaxation of a slab in our DFT code, 5 runs (72 to 152 atoms): 33 to 139 s each on 16 vCPUs (AMD EPYC).", "r²SCAN+rVV10 single point of a slab in our DFT code, 5 runs (72 to 152 atoms): 25 to 210 s each on 16 vCPUs (AMD EPYC)."]}